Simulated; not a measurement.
{"material": "Pnma SrGd₂O₄(001) on P4₂/mnm SnO₂(110)", "family": "junctions of semiconductors and insulators", "design": {"substrate": "SnO2", "film": "SrGd2O4", "fit": 1}, "method": "One abrupt interface between two stoichiometric slabs in vacuum, at 0 K, with the film strained to the substrate. Indices are on the axes of each space group's standard setting. Each crystal was relaxed beforehand in r²SCAN+rVV10 in VASP. The learned potential PET-MAD ranked its faces and endings, and with D3 chose the arrangement, and but for magnetic metals and some other magnets set the film's thinning and inner displacements and each slab's far face, which DFT holds as they are. r²SCAN+rVV10 in our DFT code (PAW, 480 eV, dipole correction) relaxed up to 6 Å on each side of the interface, and the same atoms of each slab alone, for up to three pairs of endings. The values are those of the pair with the highest work of separation less the cost of its two cuts, which is the potential's less what the bare slabs gain in DFT. Band edges are those of the unstrained bulk crystals in HSE06, plus any spin–orbit shift from r²SCAN in VASP, lined up by the atoms' potentials in each slab's middle, and followed to the interface along any field there.", "check_against_measurements": {"summary": "The valence offsets were compared with published measurements on 103 pairs, whatever face was measured, and the conduction offsets on 40, many of them derived from measured gaps. They were 0.91 and 0.93 eV off (root mean square). Half of the valence offsets were within 0.38 eV, but 19 missed by over 1 eV, and the worst by 3.9 eV. Sorted afterwards, those with a face that is said to be made neutral by a partly filled plane, or with a warning of a field, did no better than predicting no change, and those with a gap of over 6 eV were about 1.2 eV off. The work and the dipole are unchecked. About a fifth of the library was added after this comparison: most of its magnets, ordered alloys and semimetals, every crystal of over 24 atoms, and those with Pr, Nd or a noble gas.", "properties": {"valence offset": {"bar": "missed, with a mean error in a change of 0.92 eV, against a bar of 0.35 and 1.76 for predicting no change", "least_change_taken_as_resolved": "0.95 eV"}, "conduction offset": {"bar": "missed, with a mean error in a change of 0.70 eV, against a bar of 0.35 and 1.42 for predicting no change", "least_change_taken_as_resolved": "0.95 eV"}}}, "known_limit": "Where our DFT code holds a lanthanide's 4f shell in the core, it uses pslibrary's PAW files with an added f projector. That projector was set by agreement with VASP, so a repeat in VASP isn't wholly independent.", "warnings": ["The 4f electrons of Gd are held in the core, as for a trivalent atom, by pslibrary's PAW files with an added f projector that was set by agreement with VASP.", "Only those faces of SrGd₂O₄ that have small cells were tried, so it may have one of lower energy.", "Nothing tests how far the two crystals would react in time, or whether this interface could be grown. Other faces, endings or oxygen contents can give very different values."], "substrate": {"formula": "SnO2", "space_group": "P4_2/mnm", "lattice_lengths_A": [4.752, 4.752, 3.205], "face": "(110)", "cells_in_the_ending": 1, "outer_planes_before_relaxing": "O, Sn₂O₂ at 1.3 Å, O at 2.6 Å", "on_the_relaxed_bare_face": "each element's outermost atom lies at a depth of 0.0 Å for O and 1.2 Å for Sn", "hse06_gap_eV": 2.85, "r2scan_rvv10_gap_without_spin_orbit_coupling_eV": 1.75, "spin_orbit_coupling_included": true, "bare_ionisation_energy_eV": 9.12, "bare_electron_affinity_eV": 6.27}, "film": {"formula": "SrGd2O4", "space_group": "Pnma", "lattice_lengths_A": [10.054, 3.45, 11.98], "face": "(001)", "cells_in_the_ending": 1, "outer_planes_before_relaxing": "O, O at 0.4 Å, Sr at 0.8 Å, Gd₂ at 1.3 Å", "on_the_relaxed_bare_face": "each element's outermost atom lies at a depth of 0.0 Å for O, 0.8 Å for Sr and 0.9 Å for Gd", "note": "The lattice lengths are the unstrained crystal's, and the bare levels the strained film's.", "hse06_gap_eV": 5.09, "r2scan_rvv10_gap_without_spin_orbit_coupling_eV": 4.07, "spin_orbit_coupling_included": true, "bare_ionisation_energy_eV": 6.71, "bare_electron_affinity_eV": 1.62}, "fit": "2 cells of SrGd₂O₄(001) on 3 of SnO₂(110), with [010] along [1-10], in 64.6 Å² and 220 atoms; the film is strained by −2.6% and −4.4% in the plane and +2.2% along its normal", "values": {"valence_offset_eV": 1.79, "conduction_offset_eV": 4.03, "work_of_separation_J_per_m2": 1.15, "shortest_distance_across_A": 2.04, "interface_dipole_eV": -0.62, "alignment": "staggered (type II), with the lower conduction edge in SnO₂ and the higher valence edge in SrGd₂O₄"}, "standard_errors": {}, "definitions": {"valence_offset_eV": "The film's valence edge less the substrate's.", "conduction_offset_eV": "The film's conduction edge less the substrate's.", "work_of_separation_J_per_m2": "The energy to part the interface into two relaxed slabs, with the film still strained.", "shortest_distance_across_A": "The shortest distance between an atom of the substrate and one of the film.", "interface_dipole_eV": "How far joining raises the film's levels against the substrate's, from where a common vacuum level puts them."}, "search": ["the learned potential PET-MAD, with D3's dispersion, relaxed 32 placings, and has a work of separation of 1.30 J/m² for this one", "SnO₂ ends, before relaxing and in one cell of its face, in O, Sn₂O₂ at 1.3 Å, O at 2.6 Å", "SrGd₂O₄ ends, before relaxing and in one cell of its face, in O, O at 0.4 Å, Sr at 0.8 Å, Gd₂ at 1.3 Å", "the potential has no spin, and was given Y in place of Gd"], "other_endings": [], "bonding": "shortest distance across 2.04 Å (O–Sn, the film's atom first); contacts within 1.17 times their covalent radii and 0.7 Å of both atoms' shortest: O–Sn 3.1 per nm² at 2.04–2.09 Å, Gd–O 3.1 per nm² at 2.30–2.54 Å, Sr–O 3.1 per nm² at 2.51–2.64 Å", "structure": {"cell_A": [[0.0, 6.72, 0.0], [-9.614, 0.0, 0.0], [0.0, 0.0, 57.6]], "symbols": "O Sn Sn O O O O Sn Sn O O O O Sn Sn O O O O Sn Sn O O O O Sn Sn O O O O Sn Sn O O O O Sn Sn O O O O Sn Sn O O O O Sn Sn O O O O Sn Sn O O O O Sn Sn O O O O Sn Sn O O O O Sn Sn O O O O Sn Sn O O O O Sn Sn O O O O Sn Sn O O O O Sn Sn O O O O Sn Sn O O O O O Sr Gd Gd O O O O Gd Gd Sr O O O O Sr Gd Gd O O O O Gd Gd Sr O O O O Sr Gd Gd O O O O Gd Gd Sr O O O O Sr Gd Gd O O O O Gd Gd Sr O O O O Sr Gd Gd O O O O Gd Gd Sr O O O O Sr Gd Gd O O O O Gd Gd Sr O O O O Sr Gd Gd O O O O Gd Gd Sr O O O O Sr Gd Gd O O O O Gd Gd Sr O O", "substrate_atoms": 108, "positions_from_the_learned_potential_A": [[-6.41, 0.0, 7.0], [-6.41, 3.36, 8.43], [-4.81, 6.72, 8.16], [-4.81, 2.11, 8.17], [-4.81, 4.6, 8.17], [-6.41, 6.72, 9.61], [-6.41, 3.36, 10.43], [-6.41, 6.72, 11.66], [-4.81, 3.36, 11.75], [-4.81, 5.4, 11.7], [-4.81, 1.31, 11.7], [-6.41, 3.36, 13.0], [-6.41, 0.0, 13.75], [-6.41, 3.36, 15.06], [-4.81, 0.0, 15.06], [-4.81, 2.05, 15.06], [-4.81, 4.67, 15.06], [-6.41, 0.0, 16.36], [-6.41, 3.36, 17.11], [-6.41, 0.0, 18.42], [-4.81, 3.36, 18.42], [-4.81, 5.41, 18.42], [-4.81, 1.31, 18.42], [-6.41, 3.36, 19.72], [-6.41, 0.0, 20.47], [-6.42, 3.36, 21.74], [-4.83, 0.0, 21.73], [-4.8, 2.06, 21.81], [-4.81, 4.67, 21.77], [-6.37, 0.01, 23.17], [-6.44, 3.42, 23.75], [-6.37, 0.18, 25.31], [-4.86, 3.39, 25.04], [-4.74, 5.48, 25.45], [-4.63, 1.3, 25.07], [-6.46, 3.08, 26.23], [-3.21, 0.0, 7.0], [-3.21, 3.36, 8.43], [-1.6, 6.72, 8.16], [-1.6, 2.11, 8.17], [-1.6, 4.6, 8.17], [-3.2, 6.72, 9.61], [-3.21, 3.36, 10.43], [-3.2, 6.72, 11.66], [-1.6, 3.36, 11.75], [-1.6, 5.4, 11.7], [-1.6, 1.31, 11.7], [-3.2, 3.36, 13.0], [-3.2, 0.0, 13.75], [-3.2, 3.36, 15.06], [-1.6, 0.0, 15.06], [-1.6, 2.05, 15.06], [-1.6, 4.67, 15.06], [-3.2, 0.0, 16.36], [-3.2, 3.36, 17.11], [-3.2, 0.0, 18.42], [-1.6, 3.36, 18.42], [-1.6, 5.41, 18.42], [-1.6, 1.31, 18.42], [-3.2, 3.36, 19.72], [-3.2, 0.0, 20.47], [-3.2, 3.37, 21.74], [-1.57, 6.71, 21.71], [-1.61, 2.04, 21.83], [-1.6, 4.66, 21.74], [-3.18, 6.64, 22.99], [-3.2, 3.48, 23.8], [-3.16, 6.65, 24.92], [-1.67, 3.29, 25.17], [-1.65, 5.39, 25.47], [-1.63, 1.21, 25.43], [-3.33, 3.27, 26.39], [-0.0, 0.0, 7.0], [-0.0, 3.36, 8.43], [-8.01, 6.72, 8.16], [-8.01, 2.11, 8.17], [-8.01, 4.6, 8.17], [-9.61, 6.72, 9.61], [-0.0, 3.36, 10.43], [-0.0, 6.72, 11.66], [-8.01, 3.36, 11.75], [-8.01, 5.4, 11.7], [-8.01, 1.31, 11.7], [0.0, 3.36, 13.0], [0.0, 0.0, 13.75], [0.0, 3.36, 15.06], [-8.01, 0.0, 15.06], [-8.01, 2.05, 15.06], [-8.01, 4.67, 15.06], [0.0, 0.0, 16.36], [0.0, 3.36, 17.11], [0.0, 0.0, 18.42], [-8.01, 3.36, 18.42], [-8.01, 5.41, 18.42], [-8.01, 1.31, 18.42], [0.0, 3.36, 19.72], [0.0, 0.0, 20.47], [-0.01, 3.36, 21.76], [-8.01, 6.71, 21.86], [-8.03, 2.05, 21.82], [-8.03, 4.67, 21.78], [-0.06, 6.66, 23.18], [-0.08, 3.42, 23.83], [-9.55, 6.63, 25.3], [-8.08, 3.38, 25.09], [-7.9, 5.43, 25.26], [-8.1, 1.3, 25.1], [-0.11, 3.35, 26.45], [-1.04, 1.41, 50.6], [-4.1, 3.09, 50.18], [-8.51, 1.41, 49.8], [-2.0, 3.09, 49.7], [-5.09, 1.41, 49.3], [-6.79, 3.09, 49.23], [-9.57, 3.09, 48.21], [-2.75, 1.41, 48.04], [-5.58, 1.41, 47.16], [-7.12, 3.09, 46.86], [-0.77, 1.41, 46.82], [-3.86, 3.09, 46.32], [-8.34, 1.41, 45.94], [-1.4, 3.09, 45.54], [-6.21, 3.09, 44.76], [-3.55, 1.4, 44.33], [-8.7, 3.09, 43.97], [-5.59, 1.41, 43.46], [-2.3, 3.06, 43.42], [-0.8, 1.42, 43.06], [-7.57, 1.36, 42.26], [-4.99, 3.12, 41.92], [-2.14, 3.06, 41.12], [-0.64, 1.42, 40.76], [-6.96, 3.07, 40.71], [-3.85, 1.39, 40.21], [-9.0, 3.08, 39.85], [-6.35, 1.39, 39.42], [-1.54, 1.39, 38.64], [-4.19, 3.08, 38.21], [-8.66, 1.39, 37.84], [-2.16, 3.07, 37.34], [-5.44, 1.42, 37.3], [-6.95, 3.06, 36.94], [-0.18, 3.12, 36.14], [-2.76, 1.36, 35.79], [-5.6, 1.42, 35.0], [-7.11, 3.05, 34.64], [-0.78, 1.41, 34.59], [-3.89, 3.09, 34.09], [-8.36, 1.4, 33.72], [-1.4, 3.09, 33.3], [-6.18, 3.07, 32.6], [-3.52, 1.45, 32.19], [-8.7, 3.13, 31.53], [-5.57, 1.36, 31.36], [-2.32, 3.1, 31.21], [-0.86, 1.37, 30.76], [-7.45, 1.25, 30.11], [-4.93, 2.95, 29.8], [-2.16, 3.08, 28.85], [-0.61, 1.52, 28.6], [-6.84, 2.83, 28.45], [-3.92, 1.43, 28.12], [-8.89, 3.2, 28.9], [-6.15, 0.74, 27.29], [-1.04, 4.77, 50.6], [-4.1, 6.45, 50.18], [-8.51, 4.77, 49.8], [-2.0, 6.45, 49.7], [-5.09, 4.77, 49.3], [-6.79, 6.45, 49.23], [-9.57, 6.45, 48.21], [-2.75, 4.77, 48.04], [-5.58, 4.77, 47.16], [-7.12, 6.45, 46.86], [-0.77, 4.77, 46.82], [-3.86, 6.45, 46.32], [-8.34, 4.77, 45.94], [-1.4, 6.45, 45.54], [-6.21, 6.45, 44.76], [-3.55, 4.76, 44.33], [-8.7, 6.45, 43.97], [-5.59, 4.77, 43.46], [-2.3, 6.42, 43.42], [-0.8, 4.78, 43.06], [-7.57, 4.72, 42.26], [-4.99, 6.48, 41.92], [-2.14, 6.42, 41.12], [-0.64, 4.78, 40.76], [-6.96, 6.43, 40.71], [-3.85, 4.75, 40.21], [-9.0, 6.44, 39.85], [-6.35, 4.75, 39.42], [-1.54, 4.75, 38.64], [-4.19, 6.44, 38.21], [-8.66, 4.75, 37.84], [-2.16, 6.43, 37.34], [-5.44, 4.78, 37.3], [-6.95, 6.42, 36.94], [-0.18, 6.48, 36.14], [-2.76, 4.72, 35.79], [-5.6, 4.78, 35.0], [-7.11, 6.41, 34.64], [-0.78, 4.77, 34.59], [-3.89, 6.45, 34.09], [-8.36, 4.76, 33.72], [-1.4, 6.45, 33.3], [-6.1, 6.42, 32.68], [-3.52, 4.73, 32.16], [-8.82, 6.48, 31.82], [-5.59, 4.76, 31.32], [-2.46, 6.46, 31.1], [-0.94, 4.85, 30.69], [-7.57, 4.98, 30.46], [-4.61, 6.46, 30.05], [-2.16, 6.54, 28.66], [-0.71, 4.73, 28.45], [-7.3, 6.26, 28.69], [-3.94, 4.83, 28.21], [-9.23, 6.54, 27.43], [-6.14, 4.74, 28.04]], "relaxed_positions_A": [[-6.41, 0.0, 7.0], [-6.41, 3.36, 8.43], [-4.81, 6.72, 8.16], [-4.81, 2.11, 8.17], [-4.81, 4.6, 8.17], [-6.41, 6.72, 9.61], [-6.41, 3.36, 10.43], [-6.41, 6.72, 11.66], [-4.81, 3.36, 11.75], [-4.81, 5.4, 11.7], [-4.81, 1.31, 11.7], [-6.41, 3.36, 13.0], [-6.41, 0.0, 13.75], [-6.41, 3.36, 15.06], [-4.81, 0.0, 15.06], [-4.81, 2.05, 15.06], [-4.81, 4.67, 15.06], [-6.41, 0.0, 16.36], [-6.41, 3.36, 17.11], [-6.41, 0.0, 18.42], [-4.81, 3.36, 18.42], [-4.81, 5.41, 18.42], [-4.81, 1.31, 18.42], [-6.41, 3.36, 19.72], [-6.41, 0.0, 20.47], [-6.41, 3.37, 21.75], [-4.84, 0.0, 21.75], [-4.8, 2.05, 21.78], [-4.81, 4.67, 21.74], [-6.37, 0.01, 23.16], [-6.43, 3.44, 23.75], [-6.37, 0.18, 25.33], [-4.86, 3.4, 25.08], [-4.76, 5.49, 25.39], [-4.65, 1.31, 25.03], [-6.47, 3.03, 26.2], [-3.21, 0.0, 7.0], [-3.21, 3.36, 8.43], [-1.6, 6.72, 8.16], [-1.6, 2.11, 8.17], [-1.6, 4.6, 8.17], [-3.2, 6.72, 9.61], [-3.21, 3.36, 10.43], [-3.2, 6.72, 11.66], [-1.6, 3.36, 11.75], [-1.6, 5.4, 11.7], [-1.6, 1.31, 11.7], [-3.2, 3.36, 13.0], [-3.2, 0.0, 13.75], [-3.2, 3.36, 15.06], [-1.6, 0.0, 15.06], [-1.6, 2.05, 15.06], [-1.6, 4.67, 15.06], [-3.2, 0.0, 16.36], [-3.2, 3.36, 17.11], [-3.2, 0.0, 18.42], [-1.6, 3.36, 18.42], [-1.6, 5.41, 18.42], [-1.6, 1.31, 18.42], [-3.2, 3.36, 19.72], [-3.2, 0.0, 20.47], [-3.2, 3.37, 21.76], [-1.57, 6.71, 21.73], [-1.61, 2.04, 21.8], [-1.6, 4.66, 21.71], [-3.18, 6.64, 22.99], [-3.2, 3.47, 23.81], [-3.17, 6.67, 24.93], [-1.68, 3.3, 25.19], [-1.66, 5.41, 25.44], [-1.64, 1.22, 25.37], [-3.33, 3.29, 26.43], [-0.0, 0.0, 7.0], [-0.0, 3.36, 8.43], [-8.01, 6.72, 8.16], [-8.01, 2.11, 8.17], [-8.01, 4.6, 8.17], [-9.61, 6.72, 9.61], [-0.0, 3.36, 10.43], [-0.0, 6.72, 11.66], [-8.01, 3.36, 11.75], [-8.01, 5.4, 11.7], [-8.01, 1.31, 11.7], [0.0, 3.36, 13.0], [0.0, 0.0, 13.75], [0.0, 3.36, 15.06], [-8.01, 0.0, 15.06], [-8.01, 2.05, 15.06], [-8.01, 4.67, 15.06], [0.0, 0.0, 16.36], [0.0, 3.36, 17.11], [0.0, 0.0, 18.42], [-8.01, 3.36, 18.42], [-8.01, 5.41, 18.42], [-8.01, 1.31, 18.42], [0.0, 3.36, 19.72], [0.0, 0.0, 20.47], [-0.01, 3.36, 21.77], [-8.01, 6.71, 21.88], [-8.03, 2.05, 21.79], [-8.03, 4.67, 21.76], [-0.06, 6.65, 23.17], [-0.08, 3.41, 23.81], [-9.56, 6.65, 25.33], [-8.09, 3.38, 25.1], [-7.9, 5.43, 25.24], [-8.1, 1.3, 25.06], [-0.1, 3.37, 26.43], [-1.09, 1.39, 50.76], [-4.16, 3.07, 50.34], [-8.56, 1.39, 49.96], [-2.06, 3.07, 49.86], [-5.14, 1.39, 49.46], [-6.84, 3.07, 49.39], [-9.62, 3.07, 48.37], [-2.8, 1.39, 48.19], [-5.64, 1.39, 47.31], [-7.17, 3.07, 47.02], [-0.83, 1.39, 46.98], [-3.91, 3.07, 46.48], [-8.39, 1.39, 46.1], [-1.45, 3.07, 45.7], [-6.26, 3.07, 44.92], [-3.6, 1.38, 44.49], [-8.75, 3.07, 44.13], [-5.64, 1.39, 43.62], [-2.35, 3.04, 43.58], [-0.85, 1.4, 43.22], [-7.62, 1.34, 42.42], [-5.04, 3.1, 42.08], [-2.19, 3.04, 41.28], [-0.69, 1.41, 40.92], [-7.01, 3.05, 40.87], [-3.9, 1.37, 40.37], [-9.05, 3.06, 40.01], [-6.4, 1.37, 39.58], [-1.59, 1.37, 38.8], [-4.24, 3.06, 38.37], [-8.71, 1.37, 38.0], [-2.21, 3.05, 37.5], [-5.49, 1.4, 37.45], [-7.0, 3.04, 37.09], [-0.23, 3.1, 36.3], [-2.81, 1.34, 35.95], [-5.66, 1.4, 35.16], [-7.16, 3.03, 34.8], [-0.83, 1.39, 34.75], [-3.95, 3.08, 34.25], [-8.41, 1.38, 33.88], [-1.45, 3.07, 33.45], [-6.25, 3.04, 32.68], [-3.58, 1.43, 32.3], [-8.7, 3.14, 31.72], [-5.63, 1.33, 31.43], [-2.35, 3.08, 31.36], [-0.82, 1.38, 30.96], [-7.58, 1.22, 30.11], [-4.89, 2.93, 29.86], [-2.1, 2.99, 28.92], [-0.46, 1.48, 28.83], [-6.78, 2.75, 28.46], [-3.84, 1.4, 28.2], [-8.8, 3.31, 28.86], [-6.12, 0.7, 27.29], [-1.09, 4.75, 50.76], [-4.16, 6.43, 50.34], [-8.56, 4.75, 49.96], [-2.06, 6.43, 49.86], [-5.14, 4.75, 49.46], [-6.84, 6.43, 49.39], [-9.62, 6.43, 48.37], [-2.8, 4.75, 48.19], [-5.64, 4.75, 47.31], [-7.17, 6.43, 47.02], [-0.83, 4.75, 46.98], [-3.91, 6.43, 46.48], [-8.39, 4.75, 46.1], [-1.45, 6.43, 45.7], [-6.26, 6.43, 44.92], [-3.6, 4.74, 44.49], [-8.75, 6.43, 44.13], [-5.64, 4.75, 43.62], [-2.35, 6.4, 43.58], [-0.85, 4.76, 43.22], [-7.62, 4.7, 42.42], [-5.04, 6.46, 42.08], [-2.19, 6.4, 41.28], [-0.69, 4.77, 40.92], [-7.01, 6.41, 40.87], [-3.9, 4.73, 40.37], [-9.05, 6.42, 40.01], [-6.4, 4.73, 39.58], [-1.59, 4.73, 38.8], [-4.24, 6.42, 38.37], [-8.71, 4.73, 38.0], [-2.21, 6.41, 37.5], [-5.49, 4.76, 37.45], [-7.0, 6.4, 37.09], [-0.23, 6.46, 36.3], [-2.81, 4.7, 35.95], [-5.66, 4.76, 35.16], [-7.16, 6.39, 34.8], [-0.83, 4.75, 34.75], [-3.95, 6.44, 34.25], [-8.41, 4.74, 33.88], [-1.45, 6.43, 33.45], [-6.15, 6.4, 32.77], [-3.53, 4.73, 32.3], [-8.82, 6.45, 31.99], [-5.61, 4.73, 31.44], [-2.46, 6.45, 31.25], [-0.93, 4.83, 30.76], [-7.59, 4.96, 30.54], [-4.65, 6.43, 30.08], [-2.13, 6.57, 28.78], [-0.75, 4.71, 28.49], [-7.31, 6.14, 28.72], [-3.9, 4.79, 28.36], [-9.24, 6.55, 27.4], [-6.06, 4.69, 27.99]], "largest_force_eV_per_A": 0.024}, "notes_on_the_results": {"warnings": ["In the slab of SrGd₂O₄, the elements' potentials have shifted from the bulk's by amounts that differ by 0.28 eV, and their mean places its edges."]}, "run_times": ["structure search with the learned potential PET-MAD and D3 (220 atoms): 699 s on 16 vCPUs (AMD EPYC).", "r²SCAN+rVV10 potentials and edges of a bulk crystal in our DFT code (6 atoms): 6 s on 16 vCPUs (Intel Xeon).", "HSE06 band edges of a bulk crystal in our DFT code (6 atoms): 5 s on 16 vCPUs (AMD EPYC).", "r²SCAN+rVV10 potentials and edges of a bulk crystal in our DFT code (28 atoms): 7 s on 16 vCPUs (AMD EPYC).", "HSE06 band edges of a bulk crystal in our DFT code (28 atoms): 85 s on 60 vCPUs (AMD EPYC).", "r²SCAN+rVV10 relaxation of a slab in our DFT code, 4 runs (112 to 220 atoms): 655 to 6,042 s each on 16 vCPUs (AMD EPYC, Intel Xeon).", "r²SCAN+rVV10 single point of a slab in our DFT code, 2 runs (112 to 220 atoms): 216 to 1,250 s each on 16 vCPUs (AMD EPYC, Intel Xeon).", "r²SCAN+rVV10 relaxation of a slab in our DFT code (108 atoms): 88 s on 16 vCPUs (AMD EPYC).", "r²SCAN+rVV10 single point of a slab in our DFT code (108 atoms): 42 s on 16 vCPUs (AMD EPYC)."]}